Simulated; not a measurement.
{"title": "Ordered monolayers of R–PO(OH)₂ (R = octyl) on bare Ru(0001)", "method": "Plane-wave PAW DFT in VASP 6.6.1, at 0 K with no vibrations. rev-vdW-DF2 relaxed the structures, and r²SCAN+rVV10, optB88-vdW and BEEF-vdW are single points on those. The three vdW-DFs use VASP's recommended PAW datasets at 500 eV, and r²SCAN+rVV10 harder ones at 600 eV. The single points have real-space projectors, a dipole correction and on a metal a finer mesh of k-points than the relaxations. Smearing is Gaussian, of 0.15 eV on a metal and otherwise 0.03, and energies are extrapolated to none. At each density, rigid molecules with extended chains were packed from random starts, the learned potential PET-MAD-S with D3 relaxed and varied the best of those, and DFT relaxed the lowest few. The free molecule is the lowest of up to four conformers, with its chain extended. A second search on the potential began from the lowest arrangements of the heads and their protons that it had found with ethyl tails.", "known_errors": "This kind of calculation missed our marks against measured monolayers, each of which was compared at its measured density, or else at the one with the lowest energy per molecule. For 33 layers the change of work function was off by 0.5 to 0.6 eV (69 to 87%, by the functional), mostly too negative, which is about as poor as guessing one value. Only 8 of those were measured from a clean face, and there rev-vdW-DF2 was off by 0.4 eV (56%). The tilts of 22 were off by 23° (109%), mostly too large. The thicknesses of 13 were off by 18%, and the densities of 18 by 19%, both mostly too small. The energies are unchecked. A second, harder search of 55 random layers found a packing over 0.1 eV lower for 3 of them, by up to 0.3 eV (16%). It moved their changes of work function, which depend strongly on the packing, by about 0.14 eV (12%) on average, and by up to 1.6 eV. Finer k-points moved 16 layers' energies by at most 0.02 eV (0.3% on average). The layer is a perfect crystal with at most three molecules in its cell, on a flat face. So small a cell can space the heads unevenly, which overstates a layer's crowding. A real layer has disordered chains, domains and pinholes, and may rebuild the face, as thiolates do on Cu, Ag and Au by binding adatoms. The search started from the stated form of the head, with acidic protons free to move, so another form may be lower. No barrier to forming the layer, or to its falling apart, was calculated. The energies leave out the entropy that a gas loses on binding, and any solvent, so they don't by themselves say which density forms. ", "face": {"name": "bare Ru(0001)", "made": "The slab was cut from the bulk crystal, with 4 atomic layers. The lowest 2 are held at the bulk's places. It keeps the lattice constants of r²SCAN+rVV10, and was relaxed again in each layer's own cell."}, "molecule": {"formula": "C₈H₁₉O₃P", "smiles": "OP(=O)(O)CCCCCCCC", "R": "octyl"}, "equation": "R–PO(OH)₂ → RPO₃H* + ½ H₂", "notation": "* marks what is on the face, and a negative energy is downhill from the clean face and the gas. A tilt is from the face's normal, and the thickness runs from the clean face's highest atom to each molecule's highest, both other than H, and is averaged over the cell's molecules. The change of work function is that of the vacuum level over the face, against that under the slab.", "layers": [{"molecules_per_nm²": 4.54, "area_per_molecule_Å²": 22.0, "molecules_in_the_cell": 2, "k_points": "5×9", "energy_of_the_equation_per_molecule_eV": {"rev-vdW-DF2": -2.68, "r²SCAN+rVV10": -3.02, "optB88-vdW": -3.02, "BEEF-vdW": -1.9}, "energy_per_area_in_rev-vdW-DF2_eV_per_nm²": -12.2, "change_of_work_function_eV": {"rev-vdW-DF2": -2.72, "r²SCAN+rVV10": -2.68, "optB88-vdW": -2.67, "BEEF-vdW": -2.49}, "work_function_of_the_clean_slab_eV": {"rev-vdW-DF2": 5.34, "r²SCAN+rVV10": 5.16, "optB88-vdW": 5.32, "BEEF-vdW": 5.23}, "tilt_of_each_tail_degrees": [37, 42], "thickness_Å": 11.1, "gauche_bonds_within_the_cell's_tails": 0, "each_molecule's_bonds_to_the_face_Å": ["O–Ru 2.20, O–Ru 2.23, O–Ru 2.35", "O–Ru 2.15, O–Ru 2.16, O–Ru 2.31"], "packings_relaxed_with_the_potential": 239, "DFT's_other_packings_above_it_eV_per_molecule": [0.09, 0.14]}, {"molecules_per_nm²": 3.97, "area_per_molecule_Å²": 25.2, "molecules_in_the_cell": 1, "k_points": "8×9", "energy_of_the_equation_per_molecule_eV": {"rev-vdW-DF2": -2.63, "r²SCAN+rVV10": -2.93, "optB88-vdW": -2.96, "BEEF-vdW": -1.97}, "energy_per_area_in_rev-vdW-DF2_eV_per_nm²": -10.4, "change_of_work_function_eV": {"rev-vdW-DF2": -2.53, "r²SCAN+rVV10": -2.51, "optB88-vdW": -2.48, "BEEF-vdW": -2.32}, "work_function_of_the_clean_slab_eV": {"rev-vdW-DF2": 5.34, "r²SCAN+rVV10": 5.17, "optB88-vdW": 5.32, "BEEF-vdW": 5.23}, "tilt_of_each_tail_degrees": [46], "thickness_Å": 10.3, "gauche_bonds_within_the_cell's_tails": 0, "each_molecule's_bonds_to_the_face_Å": ["O–Ru 2.16, O–Ru 2.18, O–Ru 2.43"], "packings_relaxed_with_the_potential": 228, "DFT's_other_packings_above_it_eV_per_molecule": [0.13, 0.14, 0.19]}, {"molecules_per_nm²": 3.17, "area_per_molecule_Å²": 31.5, "molecules_in_the_cell": 1, "k_points": "6×9", "energy_of_the_equation_per_molecule_eV": {"rev-vdW-DF2": -2.58, "r²SCAN+rVV10": -2.86, "optB88-vdW": -2.88, "BEEF-vdW": -2.03}, "energy_per_area_in_rev-vdW-DF2_eV_per_nm²": -8.2, "change_of_work_function_eV": {"rev-vdW-DF2": -2.1, "r²SCAN+rVV10": -2.1, "optB88-vdW": -2.07, "BEEF-vdW": -1.91}, "work_function_of_the_clean_slab_eV": {"rev-vdW-DF2": 5.34, "r²SCAN+rVV10": 5.17, "optB88-vdW": 5.32, "BEEF-vdW": 5.23}, "tilt_of_each_tail_degrees": [54], "thickness_Å": 9.4, "gauche_bonds_within_the_cell's_tails": 0, "each_molecule's_bonds_to_the_face_Å": ["O–Ru 2.14, O–Ru 2.17, O–Ru 2.57"], "packings_relaxed_with_the_potential": 240, "DFT's_other_packings_above_it_eV_per_molecule": [0.14, 0.15]}], "between_the_densities": {"molecules_per_nm²_with_the_lowest_energy_per_molecule": {"rev-vdW-DF2": 4.54, "r²SCAN+rVV10": 4.54, "optB88-vdW": 4.54, "BEEF-vdW": 3.17}, "one_density_is_within_0.05_eV_of_the_lowest_in_every_method": false, "energy_of_each_added_molecule_eV": {"from 3.17 to 3.97 per nm²": {"rev-vdW-DF2": -2.8, "r²SCAN+rVV10": -3.2, "optB88-vdW": -3.3, "BEEF-vdW": -1.7}, "from 3.97 to 4.54 per nm²": {"rev-vdW-DF2": -3.0, "r²SCAN+rVV10": -3.6, "optB88-vdW": -3.4, "BEEF-vdW": -1.4}}, "note": "An added molecule's energy is a small difference between two layers, which magnifies their errors several times."}, "structure_of_one_layer": {"molecules_per_nm²": 4.54, "cell_Å": [[-9.44, 2.336, 0.0], [0.0, -4.671, 0.0], [0.0, 0.0, 42.0]], "atoms_Å": ["Ru -6.74 -0.78 1.00 held", "Ru -5.39 -1.56 3.13 held", "Ru -6.74 -0.78 5.27", "Ru -5.41 -1.57 7.34", "Ru -8.09 1.56 1.00 held", "Ru -6.74 0.78 3.13 held", "Ru -8.09 1.55 5.27", "Ru -6.74 0.78 7.29", "Ru -4.05 -0.78 1.00 held", "Ru -2.70 -1.56 3.13 held", "Ru -4.04 -0.78 5.28", "Ru -2.69 -1.56 7.35", "Ru -5.39 -3.11 1.00 held", "Ru -4.05 0.78 3.13 held", "Ru -5.39 -3.12 5.27", "Ru -4.07 0.77 7.34", "Ru -1.35 -0.78 1.00 held", "Ru 0.00 -1.56 3.13 held", "Ru -1.35 -0.78 5.28", "Ru 0.01 -1.56 7.31", "Ru -2.70 -3.11 1.00 held", "Ru -1.35 -3.89 3.13 held", "Ru -2.70 -3.11 5.29", "Ru -1.35 -3.89 7.33", "Ru 0.00 -3.11 1.00 held", "Ru -8.09 -1.56 3.13 held", "Ru 0.00 -3.12 5.27", "Ru -8.05 -1.56 7.33", "O -2.73 -1.44 9.55", "P -3.99 -0.77 10.07", "O -4.29 0.64 9.55", "O -5.27 -1.69 9.67", "C -3.99 -0.72 11.88", "C -2.82 0.06 12.49", "C -3.00 0.31 13.99", "C -1.86 1.12 14.62", "C -2.07 1.44 16.10", "C -0.94 2.29 16.70", "C -1.17 2.67 18.16", "C -0.04 3.53 18.74", "H -5.01 -2.68 9.75", "H -4.02 -1.76 12.25", "H -4.95 -0.25 12.17", "H -2.71 1.02 11.96", "H -1.88 -0.49 12.30", "H -3.10 -0.66 14.53", "H -3.95 0.84 14.16", "H -1.75 2.07 14.06", "H -0.90 0.58 14.49", "H -3.03 1.99 16.22", "H -2.17 0.51 16.68", "H 0.02 1.75 16.60", "H -0.82 3.21 16.09", "H -1.29 1.75 18.76", "H -2.12 3.21 18.25", "H -0.25 3.84 19.77", "H 0.11 4.44 18.13", "H 0.92 2.98 18.74", "O -8.00 -1.42 9.48", "P -9.23 -0.69 9.98", "O -9.46 0.73 9.46", "O -10.55 -1.57 9.63", "C -9.17 -0.54 11.77", "C -7.97 0.31 12.21", "C -8.09 0.74 13.67", "C -6.95 1.63 14.15", "C -7.14 2.08 15.60", "C -6.02 2.98 16.12", "C -6.23 3.43 17.57", "C -5.11 4.32 18.09", "H -10.35 -2.57 9.71", "H -9.15 -1.54 12.23", "H -10.12 -0.06 12.07", "H -7.88 1.20 11.56", "H -7.05 -0.27 12.05", "H -8.16 -0.15 14.32", "H -9.06 1.28 13.80", "H -6.87 2.52 13.49", "H -6.00 1.09 14.05", "H -8.11 2.60 15.70", "H -7.22 1.18 16.25", "H -5.05 2.44 16.04", "H -5.93 3.87 15.47", "H -6.33 2.53 18.21", "H -7.20 3.96 17.64", "H -5.30 4.67 19.12", "H -4.98 5.21 17.45", "H -4.15 3.78 18.10"]}, "run_times": ["rev-vdW-DF2 relaxation of a molecule in VASP, with the learned potential PET-MAD-S choosing the steps, 4 runs (31 atoms): 406 to 775 s each on 32 vCPUs (AMD EPYC).", "single points of a molecule in VASP, in rev-vdW-DF2, optB88-vdW, BEEF-vdW (31 atoms): 419 s on 32 vCPUs (AMD EPYC).", "single points of a molecule in VASP, in r²SCAN+rVV10 (31 atoms): 472 s on 32 vCPUs (AMD EPYC).", "rev-vdW-DF2 relaxation of a molecule in VASP, with the learned potential PET-MAD-S choosing the steps (2 atoms): 160 s on 8 vCPUs (AMD EPYC).", "single points of a molecule in VASP, in rev-vdW-DF2, optB88-vdW, BEEF-vdW (2 atoms): 206 s on 8 vCPUs (AMD EPYC).", "single points of a molecule in VASP, in r²SCAN+rVV10 (2 atoms): 183 s on 8 vCPUs (AMD EPYC).", "search over packings with the learned potential PET-MAD-S and D3, 6 runs (52 to 88 atoms): 262 to 539 s each on 32 vCPUs (AMD EPYC, Intel Xeon).", "rev-vdW-DF2 relaxation in VASP, with the learned potential PET-MAD-S choosing the steps, 3 runs (88 atoms): 20,494 to 31,849 s each on 32 vCPUs (AMD EPYC).", "rev-vdW-DF2 relaxation in VASP, with the learned potential PET-MAD-S choosing the steps, 16 runs (16 to 50 atoms): 758 to 16,963 s each on 16 vCPUs (AMD EPYC, Intel Xeon).", "single points in VASP, in rev-vdW-DF2, optB88-vdW, BEEF-vdW (88 atoms): 5,158 s on 32 vCPUs (AMD EPYC).", "single points in VASP, in r²SCAN+rVV10, 6 runs (16 to 88 atoms): 1,466 to 9,585 s each on 32 vCPUs (AMD EPYC, Intel Xeon).", "single points in VASP, in rev-vdW-DF2, with spin (88 atoms): 1,763 s on 32 vCPUs (AMD EPYC).", "single points in VASP, in rev-vdW-DF2, optB88-vdW, BEEF-vdW, 7 runs (16 to 50 atoms): 3,461 to 6,233 s each on 16 vCPUs (AMD EPYC).", "search over packings with the learned potential PET-MAD-S and D3, 12 runs (28 to 50 atoms): 126 to 697 s each on 16 vCPUs (AMD EPYC).", "single points in VASP, in rev-vdW-DF2, with spin, 2 runs (46 to 50 atoms): 977 to 1,607 s each on 16 vCPUs (AMD EPYC)."]}